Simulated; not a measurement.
{"material": "Fm-3m Co₂FeAl(110) on Fd-3m La₂Hf₂O₇(110)", "family": "metals on semiconductors and insulators", "design": {"substrate": "La2Hf2O7", "film": "Co2FeAl", "fit": 1}, "method": "One abrupt interface between two stoichiometric slabs in vacuum, at 0 K, with the film strained to the substrate. Indices are on the axes of each space group's standard setting. Each crystal was relaxed beforehand in r²SCAN+rVV10 in VASP. The learned potential PET-MAD ranked its faces and endings, and with D3 chose the arrangement, and but for magnetic metals and some other magnets set the film's thinning and inner displacements and each slab's far face, which DFT holds as they are. r²SCAN+rVV10 in our DFT code (PAW, 480 eV, dipole correction) relaxed up to 6 Å on each side of the interface, and the same atoms of each slab alone, for up to three pairs of endings. The values are those of the pair with the highest work of separation less the cost of its two cuts, which is the potential's less what the bare slabs gain in DFT. Band edges are those of the unstrained bulk crystals in HSE06, plus any spin–orbit shift from r²SCAN in VASP, lined up by the atoms' potentials in each slab's middle, and followed to the interface along any field there.", "check_against_measurements": {"summary": "The barriers were compared with published measurements on 249 pairs, whatever face was measured and with a pair's two barriers related by its measured gap, and were 0.45 eV off for electrons and 0.53 for holes (root mean square), with the largest misses on wide gaps. Their differences between two substrates under one metal beat predicting none, though for electrons only narrowly without the gaps of over 5 eV, but those between two metals on one substrate didn't: they were 0.44 eV off against 0.38, though 70% of those measured at 0.2 eV or more had the right sign. The works were compared with those of 62 pairs, mostly from liquid drops on ceramics or glass and then raised by 28% (the median by which the solid metals' calculated surface energies exceed their liquids' measured surface tensions), and were 0.76 J/m² too high on average, most of all on nitrides, SiC and diamond, and their differences were worse than predicting none (1.04 against 0.54 J/m²). The dipole is unchecked. Where two metals' barriers were calculated to differ by 0.65 eV or more, the measured difference was typically a third of that, so a ranking of metals is the calculation's, and may not hold in real contacts. The 25 electron barriers that were calculated at 0.6 eV or less, with 1.5 eV or more for holes, were 0.5 eV too low on average. About a fifth of the library was added after this comparison: most of its magnets, ordered alloys and semimetals, every crystal of over 24 atoms, and those with Pr, Nd or a noble gas. Eleven electron barriers with those metals, seven of them Cr's, were then 0.77 eV off, or 0.43 without Cr on BN, which was 2.2 eV too low. Three more were stopped unfinished.", "properties": {"electron barrier": {"bar": "missed, with an error in a change of substrate of 0.63 eV, against a bar of 0.40 and 1.31 for predicting no change", "least_change_taken_as_resolved": "0.65 eV"}, "hole barrier": {"bar": "missed, with an error in a change of substrate of 0.80 eV, against a bar of 0.40 and 1.71 for predicting no change", "least_change_taken_as_resolved": "0.8 eV"}}, "failed": {"a barrier's change between two metals on one substrate": "an error of 0.44 eV, against a bar of 0.40 and 0.38 for predicting no change", "work of separation": "an error in a change of 1.04 J/m², against a bar of 0.45 and 0.54 for predicting no change"}}, "known_limit": "Against measurements of liquid metals on crystals with a gap, this method's works of separation did worse than predicting no change. They are those of ideal, clean faces, and can be many times the measured ones, above all on diamond, SiC and nitrides. Our DFT code often warns that a k-mesh, which is shifted off Γ, lacks the crystal's symmetry. For 107 bulk crystals with that warning, the HSE06 gaps were within 0.1 eV of VASP's. Its effect on the slabs is untested.", "warnings": ["Nothing tests how far the two crystals would react in time, or whether this interface could be grown. Other faces, endings or oxygen contents can give very different values."], "caution": "Some of these results are doubtful; see the notes after them.", "substrate": {"formula": "La2Hf2O7", "space_group": "Fd-3m", "lattice_lengths_A": [10.736, 10.736, 10.736], "face": "(110)", "cells_in_the_ending": 1, "outer_planes_before_relaxing": "O₂, LaHf at 0.3 Å, O₂ at 0.7 Å, La₂Hf₂O₆ at 2.2 Å (the cut goes through a plane of O₄, and leaves it partly filled, with O₂)", "on_the_relaxed_bare_face": "each element's outermost atom lies at a depth of 0.0 Å for O, 0.2 Å for La and 0.3 Å for Hf", "hse06_gap_eV": 5.9, "r2scan_rvv10_gap_without_spin_orbit_coupling_eV": 4.76, "spin_orbit_coupling_included": true, "bare_ionisation_energy_eV": 6.66, "bare_electron_affinity_eV": 0.76}, "film": {"formula": "Co2FeAl", "space_group": "Fm-3m", "lattice_lengths_A": [5.644, 5.644, 5.644], "face": "(110)", "cells_in_the_ending": 1, "outer_planes_before_relaxing": "Co₂FeAl, Co₂FeAl at 2.0 Å", "on_the_relaxed_bare_face": "each element's outermost atom lies at a depth of 0.0 Å for Al, 0.2 Å for Fe and 0.2 Å for Co", "note": "The lattice lengths are the unstrained crystal's, and the bare levels the strained film's.", "bare_work_function_eV": 4.91}, "fit": "4 cells of Co₂FeAl(110) on 1 of La₂Hf₂O₇(110), with [1-10] along [1-10], in 81.5 Å² and 206 atoms; the film is strained by −4.9% and −4.9% in the plane and +5.4% along its normal", "values": {"electron_barrier_eV": 2.61, "hole_barrier_eV": 3.29, "work_of_separation_J_per_m2": 0.9, "shortest_distance_across_A": 1.91, "interface_dipole_eV": 1.53}, "standard_errors": {}, "definitions": {"electron_barrier_eV": "The substrate's conduction edge less the Fermi level.", "hole_barrier_eV": "The Fermi level less the substrate's valence edge.", "work_of_separation_J_per_m2": "The energy to part the interface into two relaxed slabs, with the film still strained.", "shortest_distance_across_A": "The shortest distance between an atom of the substrate and one of the film.", "interface_dipole_eV": "How far joining raises the film's levels against the substrate's, from where a common vacuum level puts them."}, "search": ["the learned potential PET-MAD, with D3's dispersion, relaxed 32 placings, and has a work of separation of 0.97 J/m² for this one", "La₂Hf₂O₇ ends, before relaxing and in one cell of its face, in O₂, LaHf at 0.3 Å, O₂ at 0.7 Å, La₂Hf₂O₆ at 2.2 Å (the cut goes through a plane of O₄, and leaves it partly filled, with O₂)", "Co₂FeAl ends, before relaxing and in one cell of its face, in Co₂FeAl, Co₂FeAl at 2.0 Å", "the potential has no spin, and was given Ni in place of Co and Cr in place of Fe", "in the search, ferromagnetic Co₂FeAl kept its bulk's structure throughout"], "other_endings": [], "bonding": "shortest distance across 1.91 Å (Fe–O, the film's atom first); contacts within 1.17 times their covalent radii and 0.7 Å of both atoms' shortest: Fe–O 2.5 per nm² at 1.91 Å, Co–Hf 1.2 per nm² at 2.70 Å, Co–La 1.2 per nm² at 2.78 Å, Al–La 2.5 per nm² at 3.37 Å", "structure": {"cell_A": [[7.592, 0.0, 0.0], [0.0, 10.736, 0.0], [0.0, 0.0, 46.08]], "symbols": "O O La Hf O O La La Hf Hf O O O O O O O O O O La La Hf Hf O O O O La La Hf Hf O O O O O O O O O O La La Hf Hf O O O O La La Hf Hf O O O O O O O O O O La La Hf Hf O O O O La La Hf Hf O O O O O O O O O O La La Hf Hf O O O O La La Hf Hf O O O O O O O O La Hf O O Co Co Fe Al Co Co Fe Al Co Co Fe Al Co Co Fe Al Co Co Fe Al Co Co Fe Al Co Co Fe Al Co Co Fe Al Co Co Fe Al Co Co Fe Al Co Co Fe Al Co Co Fe Al Co Co Fe Al Co Co Fe Al Co Co Fe Al Co Co Fe Al Co Co Fe Al Co Co Fe Al Co Co Fe Al Co Co Fe Al Co Co Fe Al Co Co Fe Al Co Co Fe Al Co Co Fe Al", "substrate_atoms": 110, "positions_from_the_learned_potential_A": [[5.9, 8.11, 7.02], [1.69, 8.11, 7.02], [3.79, 9.57, 7.23], [7.59, 9.23, 7.36], [1.48, 0.01, 7.58], [6.12, 0.01, 7.57], [1.92, 6.7, 8.99], [5.67, 6.7, 8.99], [1.8, 1.2, 9.18], [5.79, 1.2, 9.18], [3.79, 8.3, 9.04], [0.0, 5.51, 9.12], [0.0, 2.12, 9.11], [3.8, 0.72, 8.85], [0.0, 8.55, 9.17], [3.8, 5.18, 9.1], [1.58, 10.7, 10.68], [2.26, 2.7, 10.54], [5.34, 2.7, 10.54], [6.01, 10.7, 10.68], [7.59, 4.04, 10.84], [3.8, 9.26, 11.08], [7.59, 9.32, 11.07], [3.79, 4.1, 10.87], [6.01, 8.07, 11.35], [5.35, 5.36, 11.37], [2.24, 5.36, 11.36], [1.58, 8.07, 11.35], [5.69, 1.34, 12.89], [1.9, 1.34, 12.89], [5.69, 6.71, 12.89], [1.9, 6.71, 12.89], [7.59, 2.68, 12.89], [3.8, 10.74, 12.89], [3.8, 7.57, 12.89], [0.0, 5.85, 12.89], [3.8, 3.16, 12.89], [0.0, 10.26, 12.89], [5.35, 5.37, 14.45], [6.03, 8.05, 14.45], [1.56, 8.05, 14.45], [2.24, 5.37, 14.45], [3.8, 9.39, 14.79], [0.0, 4.03, 14.79], [3.8, 4.03, 14.79], [0.0, 9.39, 14.79], [2.24, 2.68, 15.13], [1.56, 10.74, 15.13], [6.03, 10.74, 15.13], [5.35, 2.68, 15.13], [1.9, 6.71, 16.68], [5.69, 6.71, 16.68], [1.9, 1.34, 16.68], [5.69, 1.34, 16.68], [3.8, 8.05, 16.68], [0.0, 5.37, 16.68], [0.0, 2.2, 16.68], [3.8, 0.48, 16.68], [0.0, 8.53, 16.68], [3.8, 4.89, 16.68], [1.56, 0.0, 18.24], [2.24, 2.68, 18.24], [5.35, 2.68, 18.24], [6.03, 0.0, 18.24], [0.0, 4.03, 18.58], [3.8, 9.39, 18.58], [0.0, 9.39, 18.58], [3.8, 4.03, 18.58], [6.03, 8.05, 18.92], [5.35, 5.37, 18.92], [2.24, 5.37, 18.92], [1.56, 8.05, 18.92], [5.66, 1.42, 20.45], [1.91, 1.4, 20.45], [5.71, 6.67, 20.47], [1.88, 6.67, 20.47], [7.59, 2.71, 20.5], [3.79, 0.01, 20.47], [3.8, 7.56, 20.46], [0.0, 5.84, 20.45], [3.8, 3.2, 20.5], [0.01, 10.23, 20.51], [5.36, 5.38, 22.03], [6.04, 8.06, 22.01], [1.56, 8.06, 22.01], [2.24, 5.39, 22.03], [3.8, 9.19, 22.22], [0.0, 4.09, 22.5], [3.8, 4.12, 22.5], [0.0, 9.31, 22.35], [2.22, 2.74, 22.72], [1.62, 10.71, 22.68], [5.97, 10.71, 22.68], [5.37, 2.74, 22.72], [1.94, 6.64, 24.48], [5.66, 6.64, 24.5], [1.81, 1.29, 24.11], [5.78, 1.29, 24.11], [3.8, 8.15, 24.26], [0.0, 5.49, 24.28], [0.0, 2.19, 24.25], [3.8, 1.05, 24.55], [0.0, 8.46, 24.3], [3.8, 5.12, 24.29], [1.5, 10.71, 25.61], [6.09, 10.7, 25.61], [3.79, 9.74, 25.98], [0.0, 9.39, 26.09], [5.85, 8.16, 26.6], [1.75, 8.17, 26.59], [5.7, 4.26, 39.06], [5.7, 6.94, 39.06], [0.0, 5.6, 39.06], [0.0, 8.28, 39.06], [0.0, 6.94, 36.96], [0.0, 4.26, 36.96], [5.7, 8.28, 36.96], [5.7, 5.6, 36.96], [5.7, 4.26, 34.86], [5.7, 6.94, 34.86], [0.0, 5.6, 34.86], [0.0, 8.28, 34.86], [0.0, 6.94, 32.76], [0.0, 4.26, 32.76], [5.7, 8.28, 32.76], [5.7, 5.6, 32.76], [5.7, 4.26, 30.65], [5.7, 6.94, 30.65], [0.0, 5.6, 30.65], [0.0, 8.28, 30.65], [0.0, 6.94, 28.55], [0.0, 4.26, 28.55], [5.7, 8.28, 28.55], [5.7, 5.6, 28.55], [5.7, 9.63, 39.06], [5.7, 1.57, 39.06], [0.0, 0.23, 39.06], [0.0, 2.92, 39.06], [0.0, 1.57, 36.96], [0.0, 9.63, 36.96], [5.7, 2.92, 36.96], [5.7, 0.23, 36.96], [5.7, 9.63, 34.86], [5.7, 1.57, 34.86], [0.0, 0.23, 34.86], [0.0, 2.92, 34.86], [0.0, 1.57, 32.76], [0.0, 9.63, 32.76], [5.7, 2.92, 32.76], [5.7, 0.23, 32.76], [5.7, 9.63, 30.65], [5.7, 1.57, 30.65], [0.0, 0.23, 30.65], [0.0, 2.92, 30.65], [0.0, 1.57, 28.55], [0.0, 9.63, 28.55], [5.7, 2.92, 28.55], [5.7, 0.23, 28.55], [1.9, 4.26, 39.06], [1.9, 6.94, 39.06], [3.8, 5.6, 39.06], [3.8, 8.28, 39.06], [3.8, 6.94, 36.96], [3.8, 4.26, 36.96], [1.9, 8.28, 36.96], [1.9, 5.6, 36.96], [1.9, 4.26, 34.86], [1.9, 6.94, 34.86], [3.8, 5.6, 34.86], [3.8, 8.28, 34.86], [3.8, 6.94, 32.76], [3.8, 4.26, 32.76], [1.9, 8.28, 32.76], [1.9, 5.6, 32.76], [1.9, 4.26, 30.65], [1.9, 6.94, 30.65], [3.8, 5.6, 30.65], [3.8, 8.28, 30.65], [3.8, 6.94, 28.55], [3.8, 4.26, 28.55], [1.9, 8.28, 28.55], [1.9, 5.6, 28.55], [1.9, 9.63, 39.06], [1.9, 1.57, 39.06], [3.8, 0.23, 39.06], [3.8, 2.92, 39.06], [3.8, 1.57, 36.96], [3.8, 9.63, 36.96], [1.9, 2.92, 36.96], [1.9, 0.23, 36.96], [1.9, 9.63, 34.86], [1.9, 1.57, 34.86], [3.8, 0.23, 34.86], [3.8, 2.92, 34.86], [3.8, 1.57, 32.76], [3.8, 9.63, 32.76], [1.9, 2.92, 32.76], [1.9, 0.23, 32.76], [1.9, 9.63, 30.65], [1.9, 1.57, 30.65], [3.8, 0.23, 30.65], [3.8, 2.92, 30.65], [3.8, 1.57, 28.55], [3.8, 9.63, 28.55], [1.9, 2.92, 28.55], [1.9, 0.23, 28.55]], "relaxed_positions_A": [[5.9, 8.11, 7.02], [1.69, 8.11, 7.02], [3.79, 9.57, 7.23], [7.59, 9.23, 7.36], [1.48, 0.01, 7.58], [6.12, 0.01, 7.57], [1.92, 6.7, 8.99], [5.67, 6.7, 8.99], [1.8, 1.2, 9.18], [5.79, 1.2, 9.18], [3.79, 8.3, 9.04], [0.0, 5.51, 9.12], [0.0, 2.12, 9.11], [3.8, 0.72, 8.85], [0.0, 8.55, 9.17], [3.8, 5.18, 9.1], [1.58, 10.7, 10.68], [2.26, 2.7, 10.54], [5.34, 2.7, 10.54], [6.01, 10.7, 10.68], [7.59, 4.04, 10.84], [3.8, 9.26, 11.08], [7.59, 9.32, 11.07], [3.79, 4.1, 10.87], [6.01, 8.07, 11.35], [5.35, 5.36, 11.37], [2.24, 5.36, 11.36], [1.58, 8.07, 11.35], [5.69, 1.34, 12.89], [1.9, 1.34, 12.89], [5.69, 6.71, 12.89], [1.9, 6.71, 12.89], [7.59, 2.68, 12.89], [3.8, 10.74, 12.89], [3.8, 7.57, 12.89], [0.0, 5.85, 12.89], [3.8, 3.16, 12.89], [0.0, 10.26, 12.89], [5.35, 5.37, 14.45], [6.03, 8.05, 14.45], [1.56, 8.05, 14.45], [2.24, 5.37, 14.45], [3.8, 9.39, 14.79], [0.0, 4.03, 14.79], [3.8, 4.03, 14.79], [0.0, 9.39, 14.79], [2.24, 2.68, 15.13], [1.56, 10.74, 15.13], [6.03, 10.74, 15.13], [5.35, 2.68, 15.13], [1.9, 6.71, 16.68], [5.69, 6.71, 16.68], [1.9, 1.34, 16.68], [5.69, 1.34, 16.68], [3.8, 8.05, 16.68], [0.0, 5.37, 16.68], [0.0, 2.2, 16.68], [3.8, 0.48, 16.68], [0.0, 8.53, 16.68], [3.8, 4.89, 16.68], [1.56, 0.0, 18.24], [2.24, 2.68, 18.24], [5.35, 2.68, 18.24], [6.03, 0.0, 18.24], [0.0, 4.03, 18.58], [3.8, 9.39, 18.58], [0.0, 9.39, 18.58], [3.8, 4.03, 18.58], [6.03, 8.05, 18.92], [5.35, 5.37, 18.92], [2.24, 5.37, 18.92], [1.56, 8.05, 18.92], [5.67, 1.41, 20.47], [1.92, 1.41, 20.47], [5.71, 6.67, 20.47], [1.88, 6.67, 20.47], [7.59, 2.71, 20.5], [3.8, 0.02, 20.47], [3.8, 7.56, 20.47], [0.0, 5.86, 20.45], [3.8, 3.19, 20.5], [0.0, 10.25, 20.5], [5.36, 5.37, 22.02], [6.04, 8.05, 22.02], [1.55, 8.05, 22.02], [2.23, 5.37, 22.02], [3.8, 9.22, 22.24], [0.0, 4.05, 22.52], [3.8, 4.11, 22.51], [0.0, 9.32, 22.35], [2.23, 2.72, 22.75], [1.61, 10.71, 22.71], [5.98, 10.71, 22.71], [5.37, 2.72, 22.75], [1.92, 6.67, 24.38], [5.67, 6.67, 24.38], [1.81, 1.28, 24.16], [5.78, 1.28, 24.16], [3.8, 8.19, 24.26], [0.0, 5.49, 24.26], [0.0, 2.18, 24.26], [3.8, 0.97, 24.54], [0.0, 8.52, 24.29], [3.8, 5.14, 24.28], [1.49, 10.72, 25.7], [6.1, 10.72, 25.7], [3.8, 9.71, 26.02], [0.0, 9.37, 26.12], [5.87, 8.08, 26.47], [1.72, 8.08, 26.47], [5.69, 4.25, 38.98], [5.69, 6.93, 38.98], [0.0, 5.59, 38.98], [0.0, 8.27, 38.98], [0.0, 6.93, 36.87], [0.0, 4.25, 36.87], [5.69, 8.27, 36.87], [5.69, 5.59, 36.87], [5.69, 4.25, 34.77], [5.69, 6.93, 34.77], [0.0, 5.59, 34.77], [0.0, 8.27, 34.77], [0.0, 6.93, 32.74], [0.0, 4.25, 32.73], [5.69, 8.27, 32.71], [5.69, 5.59, 32.71], [5.69, 4.25, 30.66], [5.69, 6.93, 30.64], [0.0, 5.6, 30.65], [0.0, 8.26, 30.73], [0.0, 6.94, 28.7], [0.0, 4.22, 28.65], [5.71, 8.3, 28.36], [5.69, 5.56, 28.53], [5.69, 9.61, 38.98], [5.69, 1.56, 38.98], [0.0, 0.22, 38.98], [0.0, 2.9, 38.98], [0.0, 1.56, 36.87], [0.0, 9.61, 36.87], [5.69, 2.9, 36.87], [5.69, 0.22, 36.87], [5.69, 9.61, 34.77], [5.69, 1.56, 34.77], [0.0, 0.22, 34.77], [0.0, 2.9, 34.77], [0.0, 1.57, 32.75], [0.0, 9.61, 32.75], [5.69, 2.91, 32.72], [5.69, 0.21, 32.72], [5.7, 9.61, 30.66], [5.69, 1.55, 30.68], [0.0, 0.22, 30.71], [0.0, 2.91, 30.71], [0.0, 1.57, 28.72], [0.0, 9.61, 28.81], [5.69, 2.87, 28.68], [5.72, 0.21, 28.5], [1.9, 4.25, 38.98], [1.9, 6.93, 38.98], [3.8, 5.59, 38.98], [3.8, 8.27, 38.98], [3.8, 6.93, 36.87], [3.8, 4.25, 36.87], [1.9, 8.27, 36.87], [1.9, 5.59, 36.87], [1.9, 4.25, 34.77], [1.9, 6.93, 34.77], [3.8, 5.59, 34.77], [3.8, 8.27, 34.77], [3.8, 6.93, 32.73], [3.8, 4.25, 32.73], [1.9, 8.27, 32.71], [1.9, 5.59, 32.71], [1.9, 4.25, 30.66], [1.9, 6.93, 30.64], [3.8, 5.6, 30.64], [3.8, 8.26, 30.72], [3.8, 6.96, 28.7], [3.8, 4.21, 28.64], [1.88, 8.3, 28.36], [1.91, 5.56, 28.53], [1.9, 9.61, 38.98], [1.9, 1.56, 38.98], [3.8, 0.22, 38.98], [3.8, 2.9, 38.98], [3.8, 1.56, 36.87], [3.8, 9.61, 36.87], [1.9, 2.9, 36.87], [1.9, 0.22, 36.87], [1.9, 9.61, 34.77], [1.9, 1.56, 34.77], [3.8, 0.22, 34.77], [3.8, 2.9, 34.77], [3.8, 1.56, 32.74], [3.8, 9.61, 32.74], [1.9, 2.91, 32.72], [1.9, 0.21, 32.72], [1.9, 9.61, 30.66], [1.9, 1.55, 30.68], [3.8, 0.21, 30.7], [3.8, 2.91, 30.7], [3.8, 1.55, 28.71], [3.8, 9.61, 28.79], [1.9, 2.87, 28.68], [1.88, 0.21, 28.49]], "largest_force_eV_per_A": 0.058}, "notes_on_the_results": {"warnings": ["La₂Hf₂O₇'s bare levels, and so the dipole, are those of its partly filled plane, and may be far from a real surface's. So may the line-up, where the crystals hardly bond."]}, "run_times": ["structure search with the learned potential PET-MAD and D3 (206 atoms): 330 s on 16 vCPUs (Intel Xeon).", "r²SCAN+rVV10 potentials and edges of a bulk crystal in our DFT code (22 atoms): 9 s on 16 vCPUs (AMD EPYC).", "HSE06 band edges of a bulk crystal in our DFT code (22 atoms): 20 s on 60 vCPUs (AMD EPYC).", "r²SCAN+rVV10 relaxation of a slab in our DFT code, 3 runs (96 to 206 atoms): 88 to 2,186 s each on 16 vCPUs (AMD EPYC, Intel Xeon).", "r²SCAN+rVV10 single point of a slab in our DFT code (206 atoms): 649 s on 60 vCPUs (AMD EPYC).", "r²SCAN+rVV10 single point of a slab in our DFT code, 2 runs (96 to 110 atoms): 36 to 158 s each on 16 vCPUs (AMD EPYC)."]}